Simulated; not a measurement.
{"property": "local vibrational modes of a defect", "host": "zinc-blende GaAs", "formula": "GaAs", "defect": "Cu on a site of Ga paired with an interstitial H", "symbol": "Cu_Ga–H_i", "charge": "0", "method": "Plane-wave PAW DFT in VASP 6.6.1, in the meta-GGA r²SCAN, was to relax the defect in a supercell, of 64 sites with a 2×2×2 k-mesh, and find its modes by finite displacements. The form and spin that it starts from were the lowest at this charge in HSE06, in a search of many sites, shapes and spins in our DFT code, on an earlier build, in which this charge is stable for some Fermi levels. That leaves out states whose carrier spreads into the host's bands. Such a search misses a lower form in about 4% of cases.", "no_result_in_r²SCAN_in_that_cell": "Its highest filled level and its lowest empty one nearly coincide. So it has no wavenumbers here, which doesn't show that the real defect lacks local modes.", "run_times": ["r²SCAN relaxation, force constants and local modes, in VASP, with no result: 2,986 s on 32 vCPUs (AMD EPYC)."]}